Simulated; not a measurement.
{"property": "nucleation of a metal on a surface: a small cluster, flat against heaped", "metal": "Mg", "atoms": 4, "substrate": "TiN(111), with a full layer of NH in the places of the next N", "series": ["Mg clusters on TiN(111), with a full layer of NH in the places of the next N, by the number of atoms", "Clusters of 4 atoms on TiN(111), with a full layer of NH in the places of the next N, by the metal", "Clusters of 4 Mg atoms, by the substrate"], "slab": "The slab was cut from the bulk crystal, with 7 atomic layers, of which 4 are Ti. The lowest 3 are held at the bulk's places. A held layer of O covers its back. Its cell has 120 atoms. The full, ordered layer is an idealised ending.", "method": "Plane-wave PAW DFT, with a dipole correction, a 3×3 k-mesh and 0.15 eV of Gaussian smearing, from which the energies are extrapolated to none. r²SCAN+rVV10 (cutoff 570 eV) chose the structures. RPBE (510 eV) and PBEsol (510 eV) relaxed those again wherever they give a value, with no wider search. All are on r²SCAN+rVV10's lattice. In the DFT code each final energy had a search for lower electronic states with collinear spins, which doesn't try every magnetic order. There is no spin–orbit, zero-point or thermal term, and no vibrations were calculated. The free atom is in each method's lowest state, which needn't be the real atom's.", "search": "The learned potentials PET-MAD-S v1.6.0 and PET-OMat-S v1.0.0 (with D3) and a third one relaxed 522 random, grown and altered starts, some of them as deep as the lone adatom, and any that split or came within 4.3 Å of its periodic image was dropped. r²SCAN+rVV10 at 450 eV on a 2×2 k-mesh shifted off Γ began to relax 24 of their low structures, and went on with 8, of which 3 had the full settings. A potential also chose some of the relaxations' steps, but every structure here ends on DFT's own forces (at most 0.06 eV/Å, or 0.08 in the other relaxed methods).", "definitions": "A cluster is heaped if an atom sits on top of others, or stands over 1.2 Å above one and clearly further from the slab, so an upright one counts. Any other is called flat, and can be tilted, puckered or even three-dimensional. Either may be a saddle. One under which a bond of the slab has parted counts apart, as reacted. Reactions, alloying and defects weren't searched for. But for their difference, the energies are of the lower of flat and heaped, and a positive binding is a gain.", "known_errors": "This method missed our own marks against measurements. In r²SCAN+rVV10, dimers' binding on metals had a median error of 47% (0.09 eV; always guessing the measured median gives 34%), too strong in 6 of 14, with the right sign in 10 of 11 changes over 0.1 eV. Lone atoms' binding, nearly all on metals, had a median error of 26% (0.53 eV; always guessing the measured median gives 15%), too strong in 21 of 26, with the right sign in 48 of 62 changes over 0.1 eV. Whether the flat cluster of six is the lower gave the observed wetting in 50 of 59 pairs, and wrongly said 'wets' in 9 and 'does not wet' in 0, while guessing that metals alone are wetted gets 50. No nitride, silica or passivated face was among these. A search of twice the effort from another seed, on 25 random pairs of this sort, ended over 0.1 eV lower for 8 of 129 structures and as much higher for 1 (by at most 1.2 eV, or 11% of that one's binding against free atoms). It found 6 forms that the first hadn't, and missed 3. With a denser mesh (and a metal one layer thicker) or a wider sheet, the binding per atom of 12 clusters of four against free atoms moved by at most 0.09 eV (2%). Heaped less flat moved by at most 0.11 eV (10% of its mean size), but for one case whose new search missed the lowest heap, by 2.0 eV.", "doubts": ["Some of these results are doubtful; see the notes after them."], "energies_eV": {"heaped less flat, for the whole cluster (positive if flat is lower)": {"r²SCAN+rVV10": 0.48, "RPBE": 0.11, "PBEsol": 0.55}, "binding per atom, against lone adatoms": {"r²SCAN+rVV10": -0.02, "RPBE": 0.0, "PBEsol": 0.01}, "binding of the last atom, against a lone adatom": {"r²SCAN+rVV10": -0.24, "RPBE": -0.27, "PBEsol": -0.29}, "energy per atom over the bulk metal": {"r²SCAN+rVV10": 0.17, "RPBE": 0.45, "PBEsol": 0.1}, "binding per atom, against free atoms": {"r²SCAN+rVV10": 1.65, "RPBE": 0.89, "PBEsol": 1.62}, "binding against two clusters, of 2 and 2 atoms": {"r²SCAN+rVV10": -0.23, "RPBE": -0.29, "PBEsol": -0.28}}, "agreement_on_the_sign": {"heaped less flat, for the whole cluster (positive if flat is lower)": "all 3 methods agree", "binding per atom, against lone adatoms": "too close to tell, as a value is within 0.04 eV of zero"}, "structures_in_r²SCAN+rVV10": {"surface_cell_ang": [[10.35, 0.0], [-5.17, 8.96]], "flat": {"shape": "planar", "raised_atoms": 0, "distances_between_neighbours_ang": [2.97, 2.98, 2.98, 3.03], "each_atom's_nearest_in_the_slab_ang": ["N 2.11, N 2.12, N 2.12", "N 2.08, N 2.09, N 2.09, H 2.30, H 2.31", "N 2.08, N 2.09, N 2.10, H 2.38", "N 2.09, N 2.09, N 2.10, H 2.37, H 2.39"], "heights_over_the_clean_slab's_highest_atom_but_H_ang": [1.44, 1.33, 1.36, 1.36], "largest_move_of_a_slab_atom_but_H_ang": 0.23, "atoms'_Hirshfeld_moments_muB": [0.1, 0.4, 0.0, 0.1], "moment_of_the_cell_muB": 0.8, "work_function_eV": 3.31, "binding_within_the_cluster_lifted_off_and_frozen_eV": 0.76, "binding_of_that_frozen_cluster_to_the_slab_eV": 5.84, "distance_to_its_periodic_image_ang": 5.1, "atoms_from_its_middle_ang": ["Mg 0.00 0.74 0.07", "Mg 2.62 2.25 -0.04", "Mg -0.02 -2.24 -0.01", "Mg -2.59 -0.75 -0.01"], "nearest_slab_atoms_ang": ["N 3.46 3.72 -1.25", "N 0.84 -3.70 -1.22", "N -4.28 -0.76 -1.23", "N -1.73 0.77 -1.16", "N -1.74 -2.27 -1.20", "N 3.43 0.77 -1.27", "N 0.84 2.26 -1.15", "N 0.87 -0.73 -1.17", "H 3.70 0.27 -0.41", "H 3.92 4.12 -0.43", "H -2.25 -2.99 -0.69", "H 1.75 -0.79 -0.66", "H -4.93 -0.91 -0.46", "H -2.20 1.56 -0.70", "H 0.40 3.06 -0.68", "H 1.22 -4.30 -0.48", "Ti 4.34 2.23 -2.46", "Ti 1.75 3.79 -2.46", "Ti 1.72 0.76 -2.50", "Ti -3.51 0.75 -2.46", "Ti -0.87 -0.74 -2.50", "Ti -0.84 -3.76 -2.50", "Ti -3.50 -2.25 -2.49", "Ti 1.75 -2.28 -2.47", "Ti -0.87 2.26 -2.51", "H 5.96 2.23 -0.31"]}, "heaped": {"shape": "three-dimensional", "raised_atoms": 1, "distances_between_neighbours_ang": [2.93, 3.0, 3.01, 3.23, 3.3], "each_atom's_nearest_in_the_slab_ang": ["N 2.06, N 2.10, N 2.15, H 2.34", "N 2.11, N 2.14, N 2.14, H 2.33, H 2.37, H 2.40", "N 2.09, N 2.13, N 2.14, H 2.27, H 2.39", "H 2.67"], "heights_over_the_clean_slab's_highest_atom_but_H_ang": [1.35, 1.38, 1.38, 3.36], "largest_move_of_a_slab_atom_but_H_ang": 0.18, "bader_charge_e": 3.25, "atoms'_Hirshfeld_moments_muB": [0.2, 0.0, 0.0, 0.4], "moment_of_the_cell_muB": 0.8, "work_function_eV": 3.32, "binding_within_the_cluster_lifted_off_and_frozen_eV": 1.02, "binding_of_that_frozen_cluster_to_the_slab_eV": 5.1, "distance_to_its_periodic_image_ang": 5.3, "atoms_from_its_middle_ang": ["Mg -0.02 1.34 -0.52", "Mg 2.53 -0.26 -0.48", "Mg -2.54 -0.29 -0.49", "Mg 0.04 -0.79 1.50"], "nearest_slab_atoms_ang": ["N 0.82 2.74 -1.77", "N -1.75 -1.71 -1.80", "N -1.76 1.29 -1.70", "N 3.40 -1.70 -1.76", "N -4.28 -0.23 -1.73", "N 3.40 1.23 -1.75", "N 0.80 -0.24 -1.74", "H -1.47 -2.23 -0.96", "H 0.41 -0.98 -1.14", "H 1.19 3.29 -0.98", "H 3.67 -2.28 -0.96", "H -4.90 -0.20 -0.92", "H 3.65 1.81 -0.94", "H -2.26 2.02 -1.17", "Ti -0.88 2.80 -2.98", "Ti -3.50 -1.75 -2.94", "Ti 1.72 1.29 -2.97", "Ti -0.90 -0.23 -3.02", "Ti 4.29 -0.23 -2.95", "Ti 1.71 -1.76 -2.99", "Ti -3.52 1.27 -2.97"]}}, "lone_adatom": {"binding_against_the_free_atom_eV": {"r²SCAN+rVV10": 1.67, "RPBE": 0.88, "PBEsol": 1.61}, "in_r²SCAN+rVV10": {"each_atom's_nearest_in_the_slab_ang": ["N 2.09, N 2.09, N 2.09, H 2.36, H 2.36, H 2.36"], "heights_over_the_clean_slab's_highest_atom_but_H_ang": [1.29], "largest_move_of_a_slab_atom_but_H_ang": 0.09, "bader_charge_e": 1.12, "atoms'_Hirshfeld_moments_muB": [0.6], "moment_of_the_cell_muB": 0.7, "work_function_eV": 3.02}}, "free_atom's_unpaired_electrons": {"r²SCAN+rVV10": 0.0, "RPBE": 0.0, "PBEsol": 0.0}, "bulk_metal_cohesive_energy_eV": {"r²SCAN+rVV10": 1.82, "RPBE": 1.33, "PBEsol": 1.72}, "clean_slab_in_r²SCAN+rVV10": {"work_function_eV": 2.51}, "other_runs": "Those of the lone adatom, the clean slab and the other references are in this pair's record of two atoms, and each smaller cluster's in its own.", "notes_on_the_results": {"doubts": ["The lone adatom is only metastable. A separate search found one that stretches or opens a bond of the surface, and is more strongly bound by 0.52 eV in r²SCAN+rVV10 (24% of its binding) and 0.58 eV in RPBE (40% of its binding)."]}, "run_times": ["relaxations with a learned potential, and not DFT, 5 runs (124 atoms): 1 to 19 s each on one shared H100.", "search for a cluster's structures on the learned potential PET-MAD-S v1.6.0 (124 atoms): 557 s on 8 vCPUs (AMD EPYC).", "search for a cluster's structures on the learned potential PET-OMat-S v1.0.0 (124 atoms): 656 s on 8 vCPUs (AMD EPYC).", "r²SCAN+rVV10 points of a first look at a cluster, in the DFT code, 6 runs (124 atoms): 10 to 11 s each on one H100.", "r²SCAN+rVV10 points of a first look at a cluster (first steps chosen on PET-OMat-S v1.0.0, corrected to them), in the DFT code, 8 runs (124 atoms): 17 to 33 s each on one H100.", "r²SCAN+rVV10 points of a first look at a cluster (first steps chosen on PET-MAD-S v1.6.0, corrected to them), in the DFT code, 10 runs (124 atoms): 19 to 34 s each on one H100.", "r²SCAN+rVV10 points that relax a cluster (first steps chosen on PET-MAD-S v1.6.0, corrected to them), in the DFT code (124 atoms): 22 s on one H100.", "r²SCAN+rVV10 points that relax a cluster, with the search for lower states (first steps chosen on PET-OMat-S v1.0.0, corrected to them), in the DFT code, 2 runs (124 atoms): 133 to 196 s each on one H100.", "r²SCAN+rVV10 points that relax a cluster, with the search for lower states (first steps chosen on PET-MAD-S v1.6.0, corrected to them), in the DFT code (124 atoms): 128 s on one H100.", "search for a cluster's structures at the lone adatom's depth, on the learned potential PET-MAD-S v1.6.0, 2 runs (124 atoms): 119 to 189 s each on 16 vCPUs (AMD EPYC, Intel Xeon).", "search for a cluster's structures at the lone adatom's depth, on the learned potential PET-OMat-S v1.0.0, 2 runs (124 atoms): 199 to 213 s each on 16 vCPUs (AMD EPYC).", "RPBE points that relax a cluster, with the search for lower states (first steps chosen on PET-OMat-S v1.0.0, corrected to them), in the DFT code (124 atoms): 59 s on one H100.", "PBEsol points that relax a cluster, with the search for lower states (first steps chosen on PET-OMat-S v1.0.0, corrected to them), in the DFT code (124 atoms): 74 s on one H100.", "r²SCAN+rVV10 single points of a cluster lifted off its slab, with the search for lower states, in the DFT code, 2 runs (4 atoms): 12 s each on one H100.", "RPBE points that relax a cluster, with the search for lower states (first steps chosen on PET-MAD-S v1.6.0, corrected to them), in the DFT code (124 atoms): 43 s on one H100.", "PBEsol points that relax a cluster, with the search for lower states (first steps chosen on PET-MAD-S v1.6.0, corrected to them), in the DFT code (124 atoms): 45 s on one H100."]}